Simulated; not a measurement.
{"material": "Fd-3m C(110) on Cc Cu₂SiS₃(010)", "family": "junctions of semiconductors and insulators", "design": {"substrate": "Cu2SiS3", "film": "C", "fit": 1}, "method": "One abrupt interface between two stoichiometric slabs in vacuum, at 0 K, with the film strained to the substrate. Indices are on the axes of each space group's standard setting. Each crystal was relaxed beforehand in r²SCAN+rVV10 in VASP. The learned potential PET-MAD ranked its faces and endings, and with D3 chose the arrangement, and but for magnetic metals and some other magnets set the film's thinning and inner displacements and each slab's far face, which DFT holds as they are. r²SCAN+rVV10 in our DFT code (PAW, 480 eV, dipole correction) relaxed up to 6 Å on each side of the interface, and the same atoms of each slab alone, for up to three pairs of endings. The values are those of the pair with the highest work of separation less the cost of its two cuts, which is the potential's less what the bare slabs gain in DFT. A bare slab of diamond, Si, Ge or SiC is then run again, as a single point, from alternating spins on its atoms that lack a fourth neighbour. If that lowers it by over 0.02 J/m², the joined cell is run from the same start. A cell that spin lowers by over 0.005 J/m², and leaves with a force of over 0.3 eV/Å, is relaxed again with it, and each cell's lowest state counts. That is done for the first pair of endings, and for any other that trails it by less than the first's bare slabs gain plus 0.15 J/m², and their ranking then counts each joined cell's gain too. Band edges are those of the unstrained bulk crystals in HSE06, plus any spin–orbit shift, lined up by the atoms' potentials in each slab's middle, and followed to the interface along any field there. The spin–orbit shifts of Cu₂SiS₃ are from r²SCAN in VASP.", "check_against_measurements": {"summary": "The valence offsets were compared with published measurements on 103 pairs, whatever face was measured, and the conduction offsets on 40, many of them derived from measured gaps. They were 0.91 and 0.93 eV off (root mean square). Half of the valence offsets were within 0.38 eV, but 19 missed by over 1 eV, and the worst by 3.9 eV. Sorted afterwards, those with a face that is said to be made neutral by a partly filled plane, or with a warning of a field, did no better than predicting no change, and those with a gap of over 6 eV were about 1.2 eV off. The work and the dipole are unchecked. About a fifth of the library was added after this comparison: most of its magnets, ordered alloys and semimetals, every crystal of over 24 atoms, and those with Pr, Nd or a noble gas.", "properties": {"valence offset": {"bar": "missed, with a mean error in a change of 0.92 eV, against a bar of 0.35 and 1.76 for predicting no change", "least_change_taken_as_resolved": "0.95 eV"}, "conduction offset": {"bar": "missed, with a mean error in a change of 0.70 eV, against a bar of 0.35 and 1.42 for predicting no change", "least_change_taken_as_resolved": "0.95 eV"}}}, "known_limit": "Our DFT code often warns that a k-mesh, which is shifted off Γ, lacks the crystal's symmetry. For 107 bulk crystals with that warning, the HSE06 gaps were within 0.1 eV of VASP's. Its effect on the slabs is untested.", "warnings": ["Nothing tests how far the two crystals would react in time, or whether this interface could be grown. Other faces, endings or oxygen contents can give very different values."], "caution": "Some of these results are doubtful; see the notes after them.", "substrate": {"formula": "Cu2SiS3", "space_group": "Cc", "lattice_lengths_A": [6.284, 11.067, 6.266], "face": "(010)", "cells_in_the_ending": 1, "outer_planes_before_relaxing": "CuSiS₂, Cu₂S₂ at 1.9 Å", "on_the_relaxed_bare_face": "each element's outermost atom lies at a depth of 0.0 Å for S, 0.9 Å for Cu and 0.9 Å for Si", "hse06_gap_eV": 2.51, "r2scan_rvv10_gap_without_spin_orbit_coupling_eV": 1.66, "spin_orbit_coupling_included": true, "bare_ionisation_energy_eV": 6.07, "bare_electron_affinity_eV": 3.56}, "film": {"formula": "C", "space_group": "Fd-3m", "lattice_lengths_A": [3.559, 3.559, 3.559], "face": "(110)", "cells_in_the_ending": 1, "outer_planes_before_relaxing": "C₂, C₂ at 1.3 Å, C₂ at 2.5 Å", "note": "The lattice lengths are the unstrained crystal's, and the bare levels the strained film's.", "hse06_gap_eV": 5.3, "r2scan_rvv10_gap_without_spin_orbit_coupling_eV": 4.34, "spin_orbit_coupling_included": false, "bare_ionisation_energy_eV": 6.91, "bare_electron_affinity_eV": 1.6}, "fit": "4 cells of C(110) on 1 of Cu₂SiS₃(010), with [1-11] along [001], in 37.4 Å² and 144 atoms; the film is strained by +3.2% and +1.1% in the plane and −0.2% along its normal", "values": {"valence_offset_eV": -0.61, "conduction_offset_eV": 2.19, "work_of_separation_J_per_m2": 1.55, "shortest_distance_across_A": 1.84, "interface_dipole_eV": 0.22, "alignment": "straddling (type I), with the lower conduction edge in Cu₂SiS₃ and the higher valence edge in Cu₂SiS₃"}, "standard_errors": {}, "definitions": {"valence_offset_eV": "The film's valence edge less the substrate's.", "conduction_offset_eV": "The film's conduction edge less the substrate's.", "work_of_separation_J_per_m2": "The energy to part the interface into two relaxed slabs, with the film still strained.", "shortest_distance_across_A": "The shortest distance between an atom of the substrate and one of the film.", "interface_dipole_eV": "How far joining raises the film's levels against the substrate's, from where a common vacuum level puts them."}, "search": ["the learned potential PET-MAD, with D3's dispersion, relaxed 32 placings, and has a work of separation of 1.89 J/m² for this one", "Cu₂SiS₃ ends, before relaxing and in one cell of its face, in CuSiS₂, Cu₂S₂ at 1.9 Å", "C ends, before relaxing and in one cell of its face, in C₂, C₂ at 1.3 Å, C₂ at 2.5 Å", "the far face of C, away from the interface, is capped with hydrogen, which the count of atoms includes"], "other_endings": [], "bonding": "shortest distance across 1.84 Å (C–S, the film's atom first); contacts within 1.17 times their covalent radii and 0.7 Å of both atoms' shortest: C–S 5.4 per nm² at 1.84–1.85 Å, C–Si 5.4 per nm² at 1.93–2.02 Å, C–Cu 8.0 per nm² at 2.13–2.24 Å", "structure": {"cell_A": [[6.266, 0.0, 0.0], [-1.976, 5.966, 0.0], [0.0, 0.0, 50.4]], "symbols": "S S Si Cu S Cu Cu S Cu Si S S S S Si Cu S Cu Cu S Cu Si S S S S Si Cu S Cu Cu S Cu Si S S S S Si Cu S Cu Cu S Cu Si S S C C C C C C C C C C C C C C C C C C C C C C H H C C C C C C C C C C C C C C C C C C C C C C H H C C C C C C C C C C C C C C C C C C C C C C H H C C C C C C C C C C C C C C C C C C C C C C H H", "substrate_atoms": 48, "positions_from_the_learned_potential_A": [[0.13, 2.33, 7.42], [2.09, 5.19, 7.55], [1.75, 3.28, 8.27], [5.87, 0.33, 8.3], [3.19, 2.32, 9.44], [-0.79, 2.97, 9.4], [1.22, 5.96, 9.53], [-0.97, 5.27, 9.71], [2.16, 2.99, 11.34], [0.1, 0.13, 11.39], [0.01, 2.23, 11.43], [2.29, 5.31, 11.5], [-0.84, 5.3, 13.19], [3.13, 2.23, 13.28], [3.22, 0.14, 13.29], [-0.99, 2.99, 13.32], [2.13, 5.27, 14.99], [6.25, 0.01, 15.06], [2.13, 3.0, 15.17], [-0.01, 2.29, 15.24], [3.13, 0.01, 16.92], [-0.9, 3.12, 16.95], [-0.99, 5.22, 16.95], [3.28, 2.32, 17.04], [0.14, 2.32, 18.72], [2.14, 5.22, 18.82], [2.23, 3.12, 18.82], [0.0, 0.01, 18.85], [3.12, 2.29, 20.53], [5.27, 3.0, 20.59], [3.12, 0.01, 20.71], [-1.0, 5.27, 20.77], [2.15, 2.99, 22.45], [0.09, 0.14, 22.48], [-0.0, 2.23, 22.49], [2.29, 5.3, 22.58], [-0.85, 5.34, 24.28], [3.2, 2.21, 24.29], [3.23, 0.12, 24.37], [-0.96, 3.06, 24.4], [2.16, 5.18, 26.03], [-0.03, 0.17, 26.12], [2.14, 2.91, 26.14], [-0.05, 2.37, 26.34], [2.17, 5.93, 28.27], [-0.15, 3.13, 28.33], [-1.26, 4.99, 27.88], [2.9, 1.82, 27.93], [2.66, 4.11, 42.05], [3.18, 2.66, 42.05], [2.63, 1.89, 40.84], [1.07, 1.9, 40.84], [2.67, 4.13, 39.59], [3.16, 2.64, 39.59], [2.63, 1.9, 38.34], [1.06, 1.89, 38.34], [2.67, 4.13, 37.08], [3.16, 2.64, 37.08], [2.63, 1.9, 35.83], [1.06, 1.89, 35.83], [2.67, 4.13, 34.57], [3.16, 2.64, 34.57], [2.63, 1.9, 33.32], [1.06, 1.89, 33.32], [2.67, 4.13, 32.06], [3.17, 2.64, 32.05], [2.64, 1.9, 30.78], [1.07, 1.92, 30.79], [2.6, 4.14, 29.54], [3.25, 2.72, 29.48], [3.0, 4.59, 42.98], [2.84, 2.19, 42.98], [4.72, 2.62, 42.05], [5.24, 1.17, 42.05], [4.69, 0.4, 40.84], [3.13, 0.41, 40.84], [4.73, 2.64, 39.59], [5.23, 1.15, 39.59], [4.69, 0.4, 38.34], [3.12, 0.4, 38.34], [4.73, 2.64, 37.08], [5.23, 1.15, 37.08], [4.69, 0.4, 35.83], [3.12, 0.4, 35.83], [4.73, 2.64, 34.57], [5.23, 1.15, 34.57], [4.69, 0.4, 33.32], [3.12, 0.4, 33.32], [4.73, 2.64, 32.07], [5.23, 1.15, 32.08], [4.68, 0.38, 30.84], [3.14, 0.41, 30.81], [4.79, 2.6, 29.6], [5.25, 1.16, 29.67], [5.06, 3.1, 42.98], [4.9, 0.7, 42.98], [0.6, 5.6, 42.05], [1.12, 4.16, 42.05], [0.57, 3.38, 40.84], [-0.99, 3.39, 40.84], [0.61, 5.62, 39.59], [1.1, 4.13, 39.59], [0.57, 3.39, 38.34], [-1.0, 3.39, 38.34], [0.61, 5.62, 37.08], [1.1, 4.13, 37.08], [0.57, 3.39, 35.83], [-1.0, 3.39, 35.83], [0.61, 5.62, 34.57], [1.1, 4.13, 34.57], [0.57, 3.39, 33.32], [-1.0, 3.39, 33.32], [0.6, 5.63, 32.07], [1.11, 4.13, 32.07], [0.56, 3.38, 30.85], [-0.99, 3.39, 30.83], [0.62, 5.58, 29.65], [1.07, 4.13, 29.57], [2.92, 0.11, 42.98], [0.78, 3.68, 42.98], [0.51, 1.13, 42.05], [-0.94, 5.65, 42.05], [-1.49, 4.87, 40.84], [3.21, 4.88, 40.84], [0.53, 1.15, 39.59], [-0.96, 5.62, 39.59], [-1.49, 4.88, 38.34], [3.21, 4.88, 38.34], [0.53, 1.15, 37.08], [-0.96, 5.62, 37.08], [-1.49, 4.88, 35.83], [3.21, 4.88, 35.83], [0.53, 1.15, 34.57], [-0.96, 5.62, 34.57], [-1.49, 4.88, 33.32], [3.21, 4.88, 33.32], [0.53, 1.15, 32.06], [-0.96, 5.63, 32.05], [-1.5, 4.87, 30.78], [3.2, 4.88, 30.78], [0.45, 1.17, 29.58], [-0.9, 5.74, 29.5], [0.86, 1.6, 42.98], [-1.28, 5.17, 42.98]], "relaxed_positions_A": [[0.13, 2.33, 7.42], [2.09, 5.19, 7.55], [1.75, 3.28, 8.27], [5.87, 0.33, 8.3], [3.19, 2.32, 9.44], [-0.79, 2.97, 9.4], [1.22, 5.96, 9.53], [-0.97, 5.27, 9.71], [2.16, 2.99, 11.34], [0.1, 0.13, 11.39], [0.01, 2.23, 11.43], [2.29, 5.31, 11.5], [-0.84, 5.3, 13.19], [3.13, 2.23, 13.28], [3.22, 0.14, 13.29], [-0.99, 2.99, 13.32], [2.13, 5.27, 14.99], [6.25, 0.01, 15.06], [2.13, 3.0, 15.17], [-0.01, 2.29, 15.24], [3.13, 0.01, 16.92], [-0.9, 3.12, 16.95], [-0.99, 5.22, 16.95], [3.28, 2.32, 17.04], [0.14, 2.32, 18.72], [2.14, 5.22, 18.82], [2.23, 3.12, 18.82], [0.0, 0.01, 18.85], [3.12, 2.29, 20.53], [5.27, 3.0, 20.59], [3.12, 0.01, 20.71], [-1.0, 5.27, 20.77], [2.15, 2.99, 22.45], [0.09, 0.14, 22.48], [-0.0, 2.23, 22.49], [2.29, 5.3, 22.58], [-0.85, 5.33, 24.27], [3.18, 2.21, 24.3], [3.23, 0.12, 24.37], [-0.98, 3.06, 24.39], [2.17, 5.18, 26.04], [-0.02, 0.18, 26.09], [2.12, 2.9, 26.15], [-0.07, 2.38, 26.33], [2.13, 5.93, 28.28], [-0.21, 3.16, 28.31], [-1.28, 5.0, 27.85], [2.85, 1.79, 27.96], [2.61, 4.11, 42.07], [3.13, 2.67, 42.07], [2.58, 1.89, 40.86], [1.02, 1.9, 40.86], [2.62, 4.13, 39.6], [3.11, 2.64, 39.6], [2.58, 1.9, 38.35], [1.01, 1.9, 38.35], [2.62, 4.13, 37.1], [3.11, 2.64, 37.1], [2.58, 1.9, 35.84], [1.01, 1.9, 35.84], [2.62, 4.13, 34.59], [3.11, 2.64, 34.59], [2.58, 1.9, 33.33], [1.01, 1.9, 33.33], [2.63, 4.12, 32.08], [3.12, 2.64, 32.07], [2.59, 1.91, 30.78], [1.02, 1.92, 30.8], [2.56, 4.15, 29.56], [3.2, 2.72, 29.5], [2.95, 4.59, 42.99], [2.79, 2.19, 43.0], [4.67, 2.62, 42.07], [5.19, 1.17, 42.07], [4.64, 0.4, 40.86], [3.08, 0.41, 40.86], [4.68, 2.64, 39.6], [5.18, 1.15, 39.6], [4.64, 0.41, 38.35], [3.07, 0.4, 38.35], [4.68, 2.64, 37.1], [5.18, 1.15, 37.1], [4.64, 0.41, 35.84], [3.07, 0.4, 35.84], [4.68, 2.64, 34.59], [5.18, 1.15, 34.59], [4.64, 0.41, 33.33], [3.07, 0.4, 33.33], [4.68, 2.64, 32.09], [5.18, 1.15, 32.09], [4.63, 0.38, 30.85], [3.08, 0.42, 30.82], [4.75, 2.61, 29.61], [5.2, 1.15, 29.68], [5.01, 3.1, 42.99], [4.85, 0.7, 43.0], [0.55, 5.61, 42.07], [1.07, 4.16, 42.07], [0.52, 3.38, 40.86], [-1.04, 3.39, 40.86], [0.56, 5.63, 39.6], [1.05, 4.13, 39.6], [0.52, 3.39, 38.35], [-1.05, 3.39, 38.35], [0.56, 5.63, 37.1], [1.05, 4.13, 37.1], [0.52, 3.39, 35.84], [-1.05, 3.39, 35.84], [0.56, 5.63, 34.59], [1.05, 4.13, 34.59], [0.52, 3.39, 33.33], [-1.05, 3.39, 33.33], [0.55, 5.62, 32.09], [1.06, 4.13, 32.09], [0.51, 3.38, 30.86], [-1.04, 3.39, 30.85], [0.55, 5.58, 29.67], [1.02, 4.13, 29.59], [2.87, 0.12, 42.99], [0.73, 3.68, 43.0], [0.46, 1.13, 42.07], [-0.99, 5.65, 42.07], [-1.54, 4.88, 40.86], [3.16, 4.88, 40.86], [0.48, 1.15, 39.6], [-1.01, 5.63, 39.6], [-1.54, 4.88, 38.35], [3.16, 4.88, 38.35], [0.48, 1.15, 37.1], [-1.01, 5.62, 37.1], [-1.54, 4.88, 35.84], [3.16, 4.88, 35.84], [0.48, 1.15, 34.59], [-1.01, 5.62, 34.59], [-1.54, 4.88, 33.33], [3.16, 4.88, 33.33], [0.48, 1.15, 32.08], [-1.01, 5.63, 32.06], [-1.55, 4.87, 30.8], [3.14, 4.88, 30.8], [0.4, 1.13, 29.61], [-0.95, 5.72, 29.52], [0.81, 1.61, 42.99], [-1.33, 5.17, 43.0]], "largest_force_eV_per_A": 0.173}, "spins_of_the_dangling_bonds": ["from a start with alternating spins, and in our DFT code's spheres, the 8 atoms with dangling bonds on C's joining face keep 0.23 µB, of both signs, when it's bare, and next to none in the joined cell", "spin on the dangling bonds of its joining face lowers C's bare slab by 0.18 J/m², once it's relaxed again", "starting the dangling bonds with spin lowers the joined cell by next to nothing"], "notes_on_the_results": {"warnings": ["Alone, the slab of C has states deep in its gap, as a face that isn't fully reconstructed does. Its bare levels, the dipole and the work may therefore be far from a real surface's, and so may the line-up where the crystals hardly bond.", "The dangling bonds' spins were started only in the collinear ways that the method names, on structures that were found without them. r²SCAN often favours magnetism too much, and the real face may have none."]}, "run_times": ["structure search with the learned potential PET-MAD and D3 (144 atoms): 444 s on 16 vCPUs (Intel Xeon).", "r²SCAN+rVV10 potentials and edges of a bulk crystal in our DFT code, 2 runs (2 to 12 atoms): 7 to 11 s each on 16 vCPUs (AMD EPYC).", "HSE06 band edges of a bulk crystal in our DFT code, 2 runs (2 to 12 atoms): 4 to 19 s each on 16 vCPUs (AMD EPYC).", "r²SCAN+rVV10 relaxation of a slab in our DFT code, 3 runs (48 to 144 atoms): 89 to 3,018 s each on 16 vCPUs (Intel Xeon).", "r²SCAN+rVV10 single point of a slab in our DFT code, 3 runs (48 to 144 atoms): 32 to 137 s each on 16 vCPUs (Intel Xeon).", "r²SCAN+rVV10 single point of a slab, from further starts of its spins, in our DFT code, 3 runs (96 to 144 atoms): 47 to 831 s each on 16 vCPUs (AMD EPYC, Intel Xeon).", "r²SCAN+rVV10 relaxation of a slab, from further starts of its spins, in our DFT code (96 atoms): 1,934 s on 16 vCPUs (Intel Xeon).", "HSE06 band edges of Cu₂SiS₃, at listed points and over the zone, in our DFT code (12 atoms): 22 s on 16 vCPUs (AMD EPYC).", "HSE06 band edges of C, at listed points and over the zone, in our DFT code (2 atoms): 6 s on 16 vCPUs (AMD EPYC)."]}